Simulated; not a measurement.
{"formula": "Zr3Ti2Sn3", "space_group": "P6_3/mcm", "property": "plasma frequency and Fermi velocity", "method": {"name": "r²SCAN", "program": "The DFT code and BoltzTraP2 26.3.1", "known_error": "In our tests on 28 metals, its plasma frequencies missed the measured ones by 13% in the median and were mostly too high, most of all in the magnets Fe and FeSn, at 1.7 and 2.6 times the measured."}, "notes": ["BoltzTraP2 interpolated the bands from 70 irreducible k-points. The sums over the Fermi surface are at 300 K, without spin–orbit coupling. The plasma frequency is Drude's, unscreened. All electrons are taken to have one mean free path λ, which isn't calculated. Correlations that make electrons heavier are left out."], "values": {"plasma_frequency_eV": 2.26, "rms_fermi_velocity_1e5_m_per_s": 2.8, "resistivity_times_mean_free_path_1e-16_ohm_m2": 28.5, "lowest_plasma_frequency_eV": 1.97, "highest_plasma_frequency_eV": 2.74, "resistivity_times_mean_free_path_along_best_axis_1e-16_ohm_m2": 19.7, "resistivity_times_mean_free_path_along_worst_axis_1e-16_ohm_m2": 36.7}, "structure": {"cell": {"a": 8.323, "c": 5.591}, "sites": [["Zr", "6g", 0.2425, 0, 0.25], ["Ti", "4d", "1/3", "2/3", 0], ["Sn", "6g", 0.5999, 0, 0.25]], "relaxed_in": "r²SCAN", "starting_structure": "a guess, made by putting other elements into another crystal's structure, and relaxing or resizing it with learned potentials"}, "ground_state": {"method": "r²SCAN", "program": "dft", "energy_above_hull_meV_per_atom": 0, "magnetic_order": "none"}, "notes_on_the_results": {"notes": ["The plasma frequency is 1.97 eV in the ab plane and 2.74 along c, with a root mean square of 2.26. On their own k-mesh, these sums have 0.52 states per eV and atom at the Fermi level.", "The resistivity times λ is 36.7 × 10⁻¹⁶ Ω m² in the ab plane and 19.7 along c, with a harmonic mean of 28.5."]}, "run_times": {"this_property": ["r²SCAN single point with band energies, 3 runs (16 atoms, 175 k-points): from 10 s (bands at 35 k-points) to 27 s (bands at 320 k-points) on 16 vCPUs (AMD EPYC), summing to 49 s.", "BoltzTraP2, band interpolation and Boltzmann transport, 2 runs (16 atoms): 2 s (9 bands, 35 irreducible k-points) and 2 s (10 bands, 70 irreducible k-points) on 4 vCPUs (AMD EPYC).", "Together these used 13 vCPU-minutes."]}}